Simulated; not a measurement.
{"formula": "Ta4WSe10", "space_group": "Cm", "property": "Bader charges", "method": {"name": "r²SCAN+rVV10, with Bader's analysis of the density", "program": "our DFT code", "known_error": "In our tests on over 100 crystals, our DFT code's and VASP's mean charges of an element differed by 0.01 e in the median, and by about 0.3 e at most, in perchlorates, where our DFT code's match a calculation with all the electrons."}, "notes": ["Sites are numbered by element in the order of the structure's list, and are given only where an element's atoms differ by 0.05 e or more.", "A Bader charge is not an oxidation state: in a salt it's usually smaller, and in an alloy it also counts how the atoms share the space.", "Our own script averages the atoms' charges, and gives any maximum of the density on a bond between two like atoms of a non-metal or metalloid to those atoms.", "Electrons between the atoms, as in an electride, count as an atom's unless the density has a maximum there.", "The values leave out spin–orbit coupling.", "The remaining notes are on the crystal's structure and ground state.", "The magnetic orders were compared without spin–orbit coupling, which is strong on Ta, and can change which is lowest.", "r²SCAN+rVV10 can give a metal moments that are too large, or that the real one lacks, and can choose the wrong order."], "caution": "The crystal's structure or ground state is in some doubt; see the notes after the results.", "values": {"mean_charges_e": {"Ta": 1.66, "W": 1.07, "Se": -0.77}, "charges_of_unlike_sites_e": {"Ta1": 1.66, "Ta2": 1.64, "Ta3": 1.65, "Ta4": 1.69, "Se1": -0.65, "Se2": -0.65, "Se3": -0.82, "Se4": -0.82, "Se5": -0.74, "Se6": -0.74, "Se7": -0.82, "Se8": -0.82, "Se9": -0.82, "Se10": -0.82}, "mean_basin_volumes_Å3": {"Ta": 13.7, "W": 15.2, "Se": 25.8}}, "structure": {"cell": {"a": 18.923, "b": 3.423, "c": 10.227, "beta": 97.46}, "sites": [["Ta", "2a", 0, 0, 0], ["Ta", "2a", 0.1912, 0, 0.6185], ["Ta", "2a", 0.3978, 0, 0.2054], ["Ta", "2a", 0.7967, 0, 0.4088], ["W", "2a", 0.5978, 0, 0.8043], ["Se", "2a", 0.0581, 0, 0.623], ["Se", "2a", 0.1974, 0, 0.8665], ["Se", "2a", 0.2617, 0, 0.2209], ["Se", "2a", 0.3994, 0, 0.4601], ["Se", "2a", 0.4632, 0, 0.8158], ["Se", "2a", 0.6007, 0, 0.0556], ["Se", "2a", 0.6618, 0, 0.4254], ["Se", "2a", 0.7964, 0, 0.6604], ["Se", "2a", 0.8632, 0, 0.0173], ["Se", "2a", 1.0004, 0, 0.2559]], "relaxed_in": "r²SCAN+rVV10", "starting_structure": "a guess, made by putting other elements into another crystal's structure, and relaxing or resizing it with learned potentials"}, "ground_state": {"method": "r²SCAN+rVV10", "program": "our DFT code", "energy_above_hull_meV_per_atom": 1, "magnetic_order": "ferromagnetic", "kind_of_order_is_decided_in_this_method": false}, "notes_on_the_results": {"notes": ["The remaining notes are on the crystal's structure and ground state.", "The magnetic order is undecided, since the lowest states are too close to rank with confidence.", "Spin–orbit coupling takes the ground state's density of states at the Fermi level from 0.20 to 0.24 per eV per atom."]}, "run_times": {"this_property": ["Our DFT code, r²SCAN+rVV10 single point with Bader charges (15 atoms, 320 k-points, spin-polarised): 3.4 min on 16 vCPUs (AMD EPYC)."]}}